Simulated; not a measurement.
{"property": "nucleation of a metal on a surface: a small cluster, flat against heaped", "metal": "Mo", "atoms": 3, "substrate": "bare rutile TiO₂(110)", "series": ["Mo clusters on bare rutile TiO₂(110), by the number of atoms", "Clusters of 3 atoms on bare rutile TiO₂(110), by the metal", "Clusters of 3 Mo atoms, by the substrate"], "slab": "The slab was cut from the bulk crystal, with 3 trilayers, of which the lowest is held. Its back has split water, which stands in for the crystal below. Its cell has 126 atoms. Binding on this face swings with the number of layers. The slab's highest filled level lies in its lower half, about 0.3 eV inside the upper half's gap.", "method": "Plane-wave PAW DFT, with a dipole correction, a 2×2 k-mesh and 0.03 eV of Gaussian smearing, from which the energies are extrapolated to none. r²SCAN+rVV10 (cutoff 570 eV) chose the structures. PBEsol (510 eV) and rev-vdW-DF2 (510 eV) relaxed those again wherever they give a value, with no wider search. All are on r²SCAN+rVV10's lattice. In the DFT code each final energy had a search for lower electronic states with collinear spins, which doesn't try every magnetic order. There is no spin–orbit, zero-point or thermal term, and no vibrations were calculated. The free atom is in each method's lowest state, which needn't be the real atom's.", "search": "The learned potentials PET-MAD-S v1.6.0 and PET-OMat-S v1.0.0 (with D3) and a third one relaxed 370 random, grown and altered starts, and any that split or came within 4.3 Å of its periodic image was dropped. r²SCAN+rVV10 at 450 eV on a 1×1 k-mesh shifted off Γ began to relax 16 of their low structures, and went on with 7, of which 3 had the full settings. A potential also chose some of the relaxations' steps, but every structure here ends on DFT's own forces (at most 0.06 eV/Å, or 0.08 in the other relaxed methods).", "definitions": "A cluster is heaped if an atom sits on top of others, or stands over 1.2 Å above one and clearly further from the slab, so an upright one counts. Any other is called flat, and can be tilted, puckered or even three-dimensional. Either may be a saddle. One under which a bond of the slab has parted counts apart, as reacted. Reactions, alloying and defects weren't searched for. But for their difference, the energies are of the lower of flat and heaped, and a positive binding is a gain.", "known_errors": "This method missed our own marks against measurements. In r²SCAN+rVV10, dimers' binding on metals had a median error of 47% (0.09 eV; always guessing the measured median gives 34%), too strong in 6 of 14, with the right sign in 10 of 11 changes over 0.1 eV. Lone atoms' binding, nearly all on metals, had a median error of 26% (0.53 eV; always guessing the measured median gives 15%), too strong in 21 of 26, with the right sign in 48 of 62 changes over 0.1 eV. Whether the flat cluster of six is the lower gave the observed wetting in 50 of 59 pairs, and wrongly said 'wets' in 9 and 'does not wet' in 0, while guessing that metals alone are wetted gets 50. No nitride, silica or passivated face was among these. A search of twice the effort from another seed, on 25 random pairs of this sort, ended over 0.1 eV lower for 8 of 129 structures and as much higher for 1 (by at most 1.2 eV, or 11% of that one's binding against free atoms). It found 6 forms that the first hadn't, and missed 3. With a denser mesh (and a metal one layer thicker) or a wider sheet, the binding per atom of 12 clusters of four against free atoms moved by at most 0.09 eV (2%). Heaped less flat moved by at most 0.11 eV (10% of its mean size), but for one case whose new search missed the lowest heap, by 2.0 eV.", "doubts": ["Some of these results are doubtful; see the notes after them."], "energies_eV": {"heaped less flat, for the whole cluster (positive if flat is lower)": {"r²SCAN+rVV10": 0.07, "PBEsol": -0.01, "rev-vdW-DF2": -0.19}, "binding per atom, against lone adatoms": {"r²SCAN+rVV10": 0.99, "PBEsol": 1.37}, "binding of the last atom, against a lone adatom": {"r²SCAN+rVV10": 1.48, "PBEsol": 2.06}, "energy per atom over the bulk metal": {"r²SCAN+rVV10": 2.57, "PBEsol": 2.58, "rev-vdW-DF2": 2.44}, "binding per atom, against free atoms": {"r²SCAN+rVV10": 3.42, "PBEsol": 4.54, "rev-vdW-DF2": 4.32}}, "agreement_on_the_sign": {"heaped less flat, for the whole cluster (positive if flat is lower)": "the methods disagree", "binding per atom, against lone adatoms": "all 3 methods agree"}, "structures_in_r²SCAN+rVV10": {"surface_cell_ang": [[10.97, 0.0], [3.31, 10.46]], "flat": {"shape": "planar", "raised_atoms": 0, "distances_between_neighbours_ang": [2.31, 2.4, 3.08], "each_atom's_nearest_in_the_slab_ang": ["O 2.02, O 2.27", "O 2.01, O 2.18", "O 2.03, O 2.16"], "heights_over_the_clean_slab's_highest_atom_but_H_ang": [0.55, 0.91, 0.62], "largest_move_of_a_slab_atom_but_H_ang": 0.36, "bader_charge_e": 1.95, "atoms'_Hirshfeld_moments_muB": [0.2, 1.1, -0.2], "moment_of_the_cell_muB": 1.1, "work_function_eV": 3.98, "binding_within_the_cluster_lifted_off_and_frozen_eV": 3.9, "binding_of_that_frozen_cluster_to_the_slab_eV": 6.36, "distance_to_its_periodic_image_ang": 8.1, "atoms_from_its_middle_ang": ["Mo 0.49 -1.59 -0.15", "Mo 0.69 1.46 0.22", "Mo -1.18 0.13 -0.07"], "nearest_slab_atoms_ang": ["O -0.70 2.62 -0.67", "O 0.63 -1.68 -2.16", "O -0.97 0.38 -2.07", "O -3.08 0.96 -0.66", "O 1.65 2.20 -1.59", "O 0.46 -3.79 -0.68", "O 2.77 -2.23 -0.72", "Ti 1.06 0.22 -1.95", "Ti -1.36 -1.68 -2.03", "Ti 1.89 -3.29 -2.03", "Ti -2.09 2.05 -2.12", "Ti 0.40 3.86 -1.82", "O -3.30 -1.45 -1.81"]}, "heaped": {"shape": "planar", "raised_atoms": 1, "distances_between_neighbours_ang": [2.22, 2.22, 2.66], "each_atom's_nearest_in_the_slab_ang": ["O 2.10, O 2.18, O 2.25", "O 2.10, O 2.18, O 2.26", "Ti 3.88"], "heights_over_the_clean_slab's_highest_atom_but_H_ang": [0.65, 0.65, 2.41], "largest_move_of_a_slab_atom_but_H_ang": 0.39, "bader_charge_e": 1.52, "atoms'_Hirshfeld_moments_muB": [-0.4, -0.4, 0.4], "moment_of_the_cell_muB": -1.6, "work_function_eV": 4.24, "binding_within_the_cluster_lifted_off_and_frozen_eV": 4.11, "binding_of_that_frozen_cluster_to_the_slab_eV": 6.08, "distance_to_its_periodic_image_ang": 9.6, "atoms_from_its_middle_ang": ["Mo 0.71 -1.13 -0.59", "Mo -0.86 1.02 -0.58", "Mo 0.15 0.11 1.17"], "nearest_slab_atoms_ang": ["O -0.89 0.92 -2.68", "O 0.61 -1.13 -2.69", "O 2.73 -1.62 -1.25", "O -0.73 3.09 -1.25", "O 0.55 -3.29 -1.23", "O -2.97 1.52 -1.23", "Ti 1.12 0.83 -2.52", "Ti 1.87 -2.78 -2.67", "Ti -2.09 2.62 -2.67", "Ti -1.36 -0.99 -2.66"]}}, "lone_adatom": {"binding_against_the_free_atom_eV": {"r²SCAN+rVV10": 2.43, "PBEsol": 3.17, "rev-vdW-DF2": 3.04}, "in_r²SCAN+rVV10": {"each_atom's_nearest_in_the_slab_ang": ["O 1.90, O 1.90"], "heights_over_the_clean_slab's_highest_atom_but_H_ang": [1.19], "largest_move_of_a_slab_atom_but_H_ang": 0.28, "bader_charge_e": 1.14, "atoms'_Hirshfeld_moments_muB": [2.9], "moment_of_the_cell_muB": 3.0, "work_function_eV": 4.1}}, "free_atom's_unpaired_electrons": {"r²SCAN+rVV10": 6.0, "PBEsol": 6.0, "rev-vdW-DF2": 6.0, "HSE06+D3(BJ)": 6.0}, "bulk_metal_cohesive_energy_eV": {"r²SCAN+rVV10": 5.99, "PBEsol": 7.12, "rev-vdW-DF2": 6.76}, "clean_slab_in_r²SCAN+rVV10": {"band_edges_from_the_vacuum_on_a_2x2_mesh_through_Gamma_eV": [-7.53, -5.3]}, "other_runs": "Those of the lone adatom, the clean slab and the other references are in this pair's record of two atoms, and each smaller cluster's in its own.", "notes_on_the_results": {"doubts": ["The program questioned the state or energy of the lone adatom in HSE06+D3(BJ) (changed_filling, excitonic_instability) and the flat cluster of 2 in HSE06+D3(BJ) (dispersion_reference_change)."]}, "run_times": ["relaxations with a learned potential, and not DFT, 4 runs (129 atoms): 1 to 24 s each on one shared H100.", "search for a cluster's structures on the learned potential PET-MAD-S v1.6.0 (129 atoms): 1,805 s on 8 vCPUs (AMD EPYC).", "search for a cluster's structures on the learned potential PET-OMat-S v1.0.0 (129 atoms): 1,050 s on 8 vCPUs (AMD EPYC).", "r²SCAN+rVV10 points of a first look at a cluster, in the DFT code, 11 runs (129 atoms): 297 to 1,437 s each on 8 vCPUs (AMD EPYC, Intel Xeon).", "r²SCAN+rVV10 points of a first look at a cluster (first steps chosen on PET-OMat-S v1.0.0, corrected to them), in the DFT code, 2 runs (129 atoms): 391 to 701 s each on 8 vCPUs (AMD EPYC).", "r²SCAN+rVV10 points of a first look at a cluster (first steps chosen on PET-MAD-S v1.6.0, corrected to them), in the DFT code, 3 runs (129 atoms): 612 to 1,328 s each on 8 vCPUs (AMD EPYC, Intel Xeon).", "r²SCAN+rVV10 points that relax a cluster (first steps chosen on PET-MAD-S v1.6.0, corrected to them), in the DFT code (129 atoms): 281 s on 8 vCPUs (Intel Xeon).", "r²SCAN+rVV10 points that relax a cluster, in the DFT code, 6 runs (129 atoms): 224 to 1,765 s each on 8 vCPUs (AMD EPYC).", "r²SCAN+rVV10 points that relax a cluster, with the search for lower states, in the DFT code, 3 runs (129 atoms): 1,112 to 3,469 s each on 16 vCPUs (AMD EPYC).", "PBEsol points that relax a cluster, with the search for lower states, in the DFT code, 2 runs (129 atoms): 453 to 623 s each on 16 vCPUs (AMD EPYC, Intel Xeon).", "rev-vdW-DF2 points that relax a cluster, with the search for lower states, in the DFT code, 2 runs (129 atoms): 600 to 623 s each on 16 vCPUs (AMD EPYC).", "r²SCAN+rVV10 single points of a cluster lifted off its slab, with the search for lower states, in the DFT code, 2 runs (3 atoms): 99 to 259 s each on 8 vCPUs (AMD EPYC, Intel Xeon)."]}